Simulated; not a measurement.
{"material": "Fd-3m C(111) on R-3 BaSnF₆(11-20)", "family": "junctions of semiconductors and insulators", "design": {"substrate": "BaSnF6", "film": "C", "fit": 1}, "method": "One abrupt interface between two stoichiometric slabs in vacuum, at 0 K, with the film strained to the substrate. Indices are on the axes of each space group's standard setting. Each crystal was relaxed beforehand in r²SCAN+rVV10 in VASP. The learned potential PET-MAD ranked its faces and endings, and with D3 chose the arrangement, and but for magnetic metals and some other magnets set the film's thinning and inner displacements and each slab's far face, which DFT holds as they are. r²SCAN+rVV10 in our DFT code (PAW, 480 eV, dipole correction) relaxed up to 6 Å on each side of the interface, and the same atoms of each slab alone, for up to three pairs of endings. The values are those of the pair with the highest work of separation less the cost of its two cuts, which is the potential's less what the bare slabs gain in DFT. Band edges are those of the unstrained bulk crystals in HSE06, plus any spin–orbit shift from r²SCAN in VASP, lined up by the atoms' potentials in each slab's middle, and followed to the interface along any field there.", "check_against_measurements": {"summary": "The valence offsets were compared with published measurements on 103 pairs, whatever face was measured, and the conduction offsets on 40, many of them derived from measured gaps. They were 0.91 and 0.93 eV off (root mean square). Half of the valence offsets were within 0.38 eV, but 19 missed by over 1 eV, and the worst by 3.9 eV. Sorted afterwards, those with a face that is said to be made neutral by a partly filled plane, or with a warning of a field, did no better than predicting no change, and those with a gap of over 6 eV were about 1.2 eV off. The work and the dipole are unchecked. About a fifth of the library was added after this comparison: most of its magnets, ordered alloys and semimetals, every crystal of over 24 atoms, and those with Pr, Nd or a noble gas.", "properties": {"valence offset": {"bar": "missed, with a mean error in a change of 0.92 eV, against a bar of 0.35 and 1.76 for predicting no change", "least_change_taken_as_resolved": "0.95 eV"}, "conduction offset": {"bar": "missed, with a mean error in a change of 0.70 eV, against a bar of 0.35 and 1.42 for predicting no change", "least_change_taken_as_resolved": "0.95 eV"}}}, "known_limit": "Our DFT code often warns that a k-mesh, which is shifted off Γ, lacks the crystal's symmetry. For 107 bulk crystals with that warning, the HSE06 gaps were within 0.1 eV of VASP's. Its effect on the slabs is untested.", "warnings": ["Nothing tests how far the two crystals would react in time, or whether this interface could be grown. Other faces, endings or oxygen contents can give very different values."], "caution": "Some of these results are doubtful; see the notes after them.", "substrate": {"formula": "BaSnF6", "space_group": "R-3", "lattice_lengths_A": [7.32, 7.32, 7.318], "face": "(11-20)", "cells_in_the_ending": 1, "outer_planes_before_relaxing": "F, F at 0.4 Å, F at 1.1 Å, BaSn at 1.5 Å", "on_the_relaxed_bare_face": "each element's outermost atom lies at a depth of 0.0 Å for F, 1.4 Å for Sn and 1.6 Å for Ba", "hse06_gap_eV": 7.75, "r2scan_rvv10_gap_without_spin_orbit_coupling_eV": 6.27, "spin_orbit_coupling_included": true, "bare_ionisation_energy_eV": 11.16, "bare_electron_affinity_eV": 3.41}, "film": {"formula": "C", "space_group": "Fd-3m", "lattice_lengths_A": [3.559, 3.559, 3.559], "face": "(111)", "cells_in_the_ending": 1, "outer_planes_before_relaxing": "C, C at 0.5 Å, C at 2.1 Å, C at 2.6 Å", "note": "The lattice lengths are the unstrained crystal's, and the bare levels the strained film's.", "hse06_gap_eV": 5.3, "r2scan_rvv10_gap_without_spin_orbit_coupling_eV": 4.34, "spin_orbit_coupling_included": false, "bare_ionisation_energy_eV": 6.5, "bare_electron_affinity_eV": 1.2}, "fit": "6 cells of C(111) on 1 of BaSnF₆(11-20), with [01-1] along [1-10-1], in 30.9 Å² and 130 atoms; the film is strained by −3.0% and −3.1% in the plane and +0.3% along its normal", "values": {"valence_offset_eV": 4.31, "conduction_offset_eV": 1.86, "work_of_separation_J_per_m2": 0.33, "shortest_distance_across_A": 2.76, "interface_dipole_eV": -0.35, "alignment": "staggered (type II), with the lower conduction edge in BaSnF₆ and the higher valence edge in C"}, "standard_errors": {}, "definitions": {"valence_offset_eV": "The film's valence edge less the substrate's.", "conduction_offset_eV": "The film's conduction edge less the substrate's.", "work_of_separation_J_per_m2": "The energy to part the interface into two relaxed slabs, with the film still strained.", "shortest_distance_across_A": "The shortest distance between an atom of the substrate and one of the film.", "interface_dipole_eV": "How far joining raises the film's levels against the substrate's, from where a common vacuum level puts them."}, "search": ["the learned potential PET-MAD, with D3's dispersion, relaxed 32 placings, and has a work of separation of −1.15 J/m² for this one", "BaSnF₆ ends, before relaxing and in one cell of its face, in F, F at 0.4 Å, F at 1.1 Å, BaSn at 1.5 Å", "C ends, before relaxing and in one cell of its face, in C, C at 0.5 Å, C at 2.1 Å, C at 2.6 Å", "the far face of C, away from the interface, is capped with hydrogen, which the count of atoms includes"], "other_endings": [], "bonding": "shortest distance across 2.76 Å (C–F, the film's atom first); contacts within 1.17 times their covalent radii and 0.7 Å of both atoms' shortest: none", "structure": {"cell_A": [[4.88, 0.0, 0.0], [-1.221, 6.338, 0.0], [0.0, 0.0, 48.0]], "symbols": "F F F Ba Sn F F F F F F Ba Sn F F F F F F Ba Sn F F F F F F Ba Sn F F F F F F Ba Sn F F F C C C C C C C C C C C C C C H C C C C C C C C C C C C C C H C C C C C C C C C C C C C C H C C C C C C C C C C C C C C H C C C C C C C C C C C C C C H C C C C C C C C C C C C C C H", "substrate_atoms": 40, "positions_from_the_learned_potential_A": [[0.85, 2.13, 7.01], [3.31, 3.86, 7.32], [1.04, 4.99, 8.0], [-1.2, 6.33, 8.58], [1.8, 3.18, 8.36], [2.62, 1.41, 8.8], [0.31, 2.67, 9.57], [2.73, 4.04, 9.92], [0.28, 5.48, 10.68], [4.01, 0.5, 11.1], [1.76, 1.79, 11.75], [4.26, 3.17, 12.12], [1.22, 6.33, 12.2], [1.9, 4.52, 12.6], [-0.36, 5.83, 13.27], [3.39, 0.87, 13.69], [0.88, 2.3, 14.34], [3.4, 3.68, 14.76], [1.15, 4.98, 15.43], [3.66, 6.34, 15.84], [1.83, 3.17, 15.84], [2.51, 1.36, 16.26], [0.26, 2.66, 16.93], [2.78, 4.04, 17.35], [0.27, 5.47, 18.0], [4.01, 0.51, 18.42], [1.76, 1.81, 19.09], [4.27, 3.17, 19.46], [2.44, 0.0, 19.48], [1.89, 4.55, 19.96], [-0.35, 5.84, 20.59], [3.35, 0.86, 21.02], [0.92, 2.28, 21.78], [3.38, 3.68, 22.11], [1.08, 4.95, 22.92], [4.87, 0.02, 23.04], [1.87, 3.16, 23.28], [2.64, 1.38, 23.75], [0.39, 2.55, 24.42], [2.87, 4.19, 24.65], [2.74, 1.34, 39.89], [1.52, 6.27, 39.4], [1.52, 6.27, 37.85], [1.52, 0.64, 37.34], [1.52, 0.64, 35.8], [2.74, 1.34, 35.28], [2.74, 1.34, 33.74], [1.52, 6.27, 33.22], [1.52, 6.27, 31.68], [1.52, 0.64, 31.16], [1.52, 0.64, 29.57], [2.74, 1.34, 29.15], [2.74, 1.34, 27.23], [1.52, 6.27, 27.01], [2.74, 1.34, 40.99], [2.74, 5.57, 39.89], [2.74, 4.16, 39.4], [2.74, 4.16, 37.85], [1.52, 4.86, 37.34], [1.52, 4.86, 35.8], [2.74, 5.57, 35.28], [2.74, 5.57, 33.74], [2.74, 4.16, 33.22], [2.74, 4.16, 31.68], [1.52, 4.86, 31.16], [1.51, 4.86, 29.57], [2.74, 5.57, 29.14], [2.74, 5.58, 27.24], [2.74, 4.16, 27.06], [2.73, 5.57, 40.99], [3.96, 3.46, 39.89], [3.96, 2.05, 39.4], [3.96, 2.05, 37.85], [2.74, 2.75, 37.34], [2.74, 2.75, 35.8], [3.96, 3.45, 35.28], [3.96, 3.45, 33.74], [3.96, 2.05, 33.22], [3.96, 2.05, 31.68], [2.74, 2.75, 31.16], [2.74, 2.75, 29.57], [3.96, 3.46, 29.15], [3.97, 3.45, 27.24], [3.96, 2.05, 27.01], [3.96, 3.45, 40.99], [0.3, 1.34, 39.89], [-0.92, 6.27, 39.4], [-0.92, 6.27, 37.85], [3.96, 0.64, 37.34], [3.96, 0.64, 35.8], [0.3, 1.34, 35.28], [0.3, 1.34, 33.74], [-0.92, 6.27, 33.22], [-0.92, 6.27, 31.68], [3.96, 0.64, 31.16], [3.96, 0.64, 29.57], [0.3, 1.34, 29.14], [0.3, 1.34, 27.23], [-0.92, 6.27, 26.96], [0.3, 1.34, 40.99], [0.3, 5.57, 39.89], [0.3, 4.16, 39.4], [0.3, 4.16, 37.85], [-0.92, 4.86, 37.34], [-0.92, 4.86, 35.8], [0.3, 5.57, 35.28], [0.3, 5.57, 33.74], [0.3, 4.16, 33.22], [0.3, 4.16, 31.68], [-0.92, 4.86, 31.16], [-0.92, 4.86, 29.57], [0.3, 5.57, 29.15], [0.3, 5.57, 27.23], [0.3, 4.16, 27.01], [0.29, 5.57, 40.99], [1.52, 3.46, 39.89], [1.52, 2.05, 39.4], [1.52, 2.05, 37.85], [0.3, 2.75, 37.34], [0.3, 2.75, 35.8], [1.52, 3.45, 35.28], [1.52, 3.45, 33.74], [1.52, 2.05, 33.22], [1.52, 2.05, 31.68], [0.3, 2.75, 31.16], [0.3, 2.75, 29.57], [1.52, 3.46, 29.15], [1.52, 3.45, 27.24], [1.52, 2.05, 27.01], [1.52, 3.45, 40.99]], "relaxed_positions_A": [[0.85, 2.13, 7.01], [3.31, 3.86, 7.32], [1.04, 4.99, 8.0], [-1.2, 6.33, 8.58], [1.8, 3.18, 8.36], [2.62, 1.41, 8.8], [0.31, 2.67, 9.57], [2.73, 4.04, 9.92], [0.28, 5.48, 10.68], [4.01, 0.5, 11.1], [1.76, 1.79, 11.75], [4.26, 3.17, 12.12], [1.22, 6.33, 12.2], [1.9, 4.52, 12.6], [-0.36, 5.83, 13.27], [3.39, 0.87, 13.69], [0.88, 2.3, 14.34], [3.4, 3.68, 14.76], [1.15, 4.98, 15.43], [3.66, 6.34, 15.84], [1.83, 3.17, 15.84], [2.51, 1.36, 16.26], [0.26, 2.66, 16.93], [2.78, 4.04, 17.35], [0.27, 5.47, 18.0], [4.01, 0.51, 18.42], [1.76, 1.81, 19.09], [4.27, 3.17, 19.52], [2.44, 0.01, 19.49], [1.9, 4.55, 19.92], [-0.35, 5.84, 20.58], [3.38, 0.85, 21.01], [0.95, 2.28, 21.63], [3.35, 3.67, 22.06], [1.06, 4.94, 22.81], [4.83, -0.02, 23.11], [1.82, 3.14, 23.2], [2.51, 1.33, 23.65], [0.21, 2.53, 24.13], [2.73, 4.13, 24.62], [2.74, 1.06, 40.04], [1.52, 5.99, 39.55], [1.52, 5.99, 38.01], [1.53, 0.36, 37.49], [1.53, 0.36, 35.95], [2.74, 1.06, 35.44], [2.74, 1.06, 33.89], [1.52, 5.99, 33.38], [1.52, 5.99, 31.83], [1.53, 0.35, 31.32], [1.52, 0.33, 29.62], [2.74, 1.04, 29.35], [2.75, 1.73, 26.76], [1.53, 6.58, 26.74], [2.74, 1.06, 41.15], [2.74, 5.28, 40.04], [2.74, 3.88, 39.55], [2.74, 3.88, 38.01], [1.52, 4.58, 37.49], [1.52, 4.58, 35.95], [2.74, 5.28, 35.44], [2.74, 5.28, 33.89], [2.74, 3.88, 33.38], [2.74, 3.88, 31.83], [1.52, 4.58, 31.32], [1.53, 4.57, 29.83], [2.74, 5.2, 29.24], [2.75, 5.89, 26.88], [2.75, 4.62, 27.72], [2.74, 5.28, 41.15], [3.96, 3.17, 40.04], [3.96, 1.76, 39.55], [3.96, 1.76, 38.01], [2.74, 2.47, 37.49], [2.74, 2.47, 35.95], [3.96, 3.17, 35.44], [3.96, 3.17, 33.89], [3.96, 1.76, 33.38], [3.96, 1.76, 31.83], [2.74, 2.47, 31.32], [2.75, 2.46, 29.7], [3.97, 3.2, 29.24], [3.97, 3.7, 27.72], [3.97, 2.42, 26.92], [3.96, 3.17, 41.15], [0.31, 1.06, 40.04], [-0.92, 5.99, 39.55], [-0.92, 5.99, 38.01], [3.96, 0.36, 37.49], [3.96, 0.36, 35.95], [0.3, 1.06, 35.44], [0.3, 1.06, 33.89], [-0.92, 5.99, 33.38], [-0.92, 5.99, 31.83], [3.96, 0.35, 31.32], [3.96, 0.33, 29.62], [0.3, 1.04, 29.35], [0.31, 1.73, 26.77], [-0.91, 6.58, 26.73], [0.3, 1.06, 41.15], [0.3, 5.28, 40.04], [0.3, 3.88, 39.55], [0.3, 3.88, 38.01], [-0.92, 4.58, 37.49], [-0.92, 4.58, 35.95], [0.3, 5.28, 35.44], [0.3, 5.28, 33.89], [0.3, 3.88, 33.38], [0.3, 3.88, 31.83], [-0.92, 4.58, 31.32], [-0.92, 4.57, 29.83], [0.31, 5.2, 29.24], [0.31, 5.88, 26.87], [0.31, 4.62, 27.72], [0.3, 5.28, 41.15], [1.52, 3.17, 40.04], [1.52, 1.76, 39.55], [1.52, 1.76, 38.01], [0.3, 2.47, 37.49], [0.3, 2.47, 35.95], [1.52, 3.17, 35.44], [1.52, 3.17, 33.89], [1.52, 1.76, 33.38], [1.52, 1.76, 31.83], [0.3, 2.47, 31.32], [0.31, 2.46, 29.7], [1.53, 3.2, 29.24], [1.53, 3.7, 27.72], [1.53, 2.42, 26.91], [1.52, 3.17, 41.15]], "largest_force_eV_per_A": 0.188}, "notes_on_the_results": {"warnings": ["The slab of C carries a field, by which its levels are put 0.28 eV higher at the interface than in its middle. The values are less sure for that.", "Alone, the slab of C has states deep in its gap, as a face that isn't fully reconstructed does. Its bare levels, the dipole and the work may therefore be far from a real surface's, and so may the line-up where the crystals hardly bond.", "The joined cell has next to no gap in r²SCAN, so the offsets depend on how the states there are filled."]}, "run_times": ["structure search with the learned potential PET-MAD and D3 (130 atoms): 554 s on 16 vCPUs (AMD EPYC).", "r²SCAN+rVV10 potentials and edges of a bulk crystal in our DFT code, 2 runs (2 to 8 atoms): 6 to 7 s each on 16 vCPUs (AMD EPYC).", "HSE06 band edges of a bulk crystal in our DFT code, 2 runs (2 to 8 atoms): 4 to 8 s each on 16 vCPUs (AMD EPYC).", "r²SCAN+rVV10 relaxation of a slab in our DFT code, 4 runs (40 to 130 atoms): 46 to 879 s each on 16 vCPUs (AMD EPYC, Intel Xeon).", "r²SCAN+rVV10 single point of a slab in our DFT code, 3 runs (40 to 130 atoms): 37 to 103 s each on 16 vCPUs (AMD EPYC, Intel Xeon)."]}